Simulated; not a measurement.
{"formula": "Ag2Nb2(P2O7)3", "space_group": "P6_3/m", "property": "orbital make-up of the electronic states", "method": {"name": "r²SCAN, with Löwdin's projections of the states", "program": "our DFT code", "known_error": "In our tests on 61 crystals, our DFT code and VASP agreed within 0.05 eV on a centre and 1 point on a share nine times in ten, but another choice of orbitals often changes a share by 10 to 60% of itself, and typically moves a centre by 0.1 eV, or by 0.3 for an early metal's d and 0.7 for a metal's p."}, "notes": ["Our DFT code projects the states on free atoms' orbitals, made orthogonal by Löwdin's method, and our own script averages over energy, so counts and shares are approximate.", "A shell's centre is the mean energy of the middle 80% of its filled states, over all its element's atoms, and its marks are the means around their 10% and 90% points. Its count includes its share of the bonds, so a formally empty shell has one too.", "What a shell has below the lowest energy that is counted, as in the 2s bands of N, O and F, is left out, so its count can be short.", "Energies are from the valence-band top, and states are counted down to −12 eV. A shell may have gaps between its marks, so its centre is a mean and needn't be a level. Weight in a distant band can pull a mark far out, and the centre too.", "The shares of the highest filled and the lowest empty state are means over any states that are degenerate with them. Those within 0.3 eV can differ, since a flatter band nearby can outweigh that state.", "The rest of the states lies in shells that aren't named, such as most elements' outer s, or in no orbital, as between the atoms. Most metals' empty p shells aren't projected on, so their neighbours' counts and shares take in part of that weight.", "The remaining notes are on the crystal's structure and ground state.", "r²SCAN puts Cu's and Ag's filled d levels too high, so such a compound's gap is typically 0.8 to 1.5 eV too narrow, and can close."], "values": {"filled_shells": {"Ag 4d": {"electrons_per_atom": 9.9, "centre_eV": -0.63, "lower_mark_eV": -2.6, "upper_mark_eV": 0.0}, "Nb 4d": {"electrons_per_atom": 2.4, "centre_eV": -6.54, "lower_mark_eV": -9.7, "upper_mark_eV": -3.7}, "P 3p": {"electrons_per_atom": 1.0, "centre_eV": -6.89, "lower_mark_eV": -9.3, "upper_mark_eV": -3.5}, "O 2p": {"electrons_per_atom": 4.8, "centre_eV": -4.76, "lower_mark_eV": -8.3, "upper_mark_eV": -2.5}}, "shares_within_0.3_eV_of_the_valence_band_top_percent": {"Ag 4d": 79, "O 2p": 16, "P 3p": 1, "Nb 4d": 1, "the rest": 3}, "shares_within_0.3_eV_of_the_conduction_band_bottom_percent": {"Nb 4d": 69, "O 2p": 20, "P 3p": 4, "the rest": 7}, "shares_of_the_highest_filled_state_percent": {"Ag 4d": 78, "O 2p": 17, "P 3p": 1, "the rest": 3}, "shares_of_the_lowest_empty_state_percent": {"Nb 4d": 69, "O 2p": 17, "P 3p": 7, "the rest": 7}}, "structure": {"cell": {"a": 9.076, "c": 12.809}, "sites": [["Ag", "2a", 0, 0, 0.25], ["Ag", "2b", 0, 0, 0], ["Nb", "4f", "1/3", "2/3", 0.0213], ["P", "12i", 0.0201, 0.3653, 0.635], ["O", "6h", 0.4438, 0.3963, 0.25], ["O", "12i", 0.059, 0.2263, 0.6276], ["O", "12i", 0.1378, 0.5222, 0.5689], ["O", "12i", 0.1665, 0.6876, 0.1085]], "relaxed_in": "r²SCAN", "starting_structure": "a guess, made by putting other elements into another crystal's structure, and relaxing or resizing it with learned potentials"}, "ground_state": {"method": "r²SCAN", "program": "our DFT code", "energy_above_hull_meV_per_atom": 0, "magnetic_order": "none"}, "run_times": {"this_property": ["Our DFT code, r²SCAN single point with density of states (62 atoms, 48 k-points, 245-point k-mesh for the density of states): 67 s on 16 vCPUs (AMD EPYC)."]}}